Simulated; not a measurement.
{"material": "Fm-3m Cs₂PtCl₆(111) on R-3m BaGeF₆(11-20)", "family": "junctions of semiconductors and insulators", "design": {"substrate": "BaGeF6", "film": "Cs2PtCl6", "fit": 1}, "method": "One abrupt interface between two stoichiometric slabs in vacuum, at 0 K, with the film strained to the substrate. Indices are on the axes of each space group's standard setting. Each crystal was relaxed beforehand in r²SCAN+rVV10 in VASP. The learned potential PET-MAD ranked its faces and endings, and with D3 chose the arrangement, and but for magnetic metals and some other magnets set the film's thinning and inner displacements and each slab's far face, which DFT holds as they are. r²SCAN+rVV10 in our DFT code (PAW, 480 eV, dipole correction) relaxed up to 6 Å on each side of the interface, and the same atoms of each slab alone, for up to three pairs of endings. The values are those of the pair with the highest work of separation less the cost of its two cuts, which is the potential's less what the bare slabs gain in DFT. Band edges are those of the unstrained bulk crystals in HSE06, plus any spin–orbit shift from r²SCAN in VASP, lined up by the atoms' potentials in each slab's middle, and followed to the interface along any field there.", "check_against_measurements": {"summary": "The valence offsets were compared with published measurements on 103 pairs, whatever face was measured, and the conduction offsets on 40, many of them derived from measured gaps. They were 0.91 and 0.93 eV off (root mean square). Half of the valence offsets were within 0.38 eV, but 19 missed by over 1 eV, and the worst by 3.9 eV. Sorted afterwards, those with a face that is said to be made neutral by a partly filled plane, or with a warning of a field, did no better than predicting no change, and those with a gap of over 6 eV were about 1.2 eV off. The work and the dipole are unchecked. About a fifth of the library was added after this comparison: most of its magnets, ordered alloys and semimetals, every crystal of over 24 atoms, and those with Pr, Nd or a noble gas.", "properties": {"valence offset": {"bar": "missed, with a mean error in a change of 0.92 eV, against a bar of 0.35 and 1.76 for predicting no change", "least_change_taken_as_resolved": "0.95 eV"}, "conduction offset": {"bar": "missed, with a mean error in a change of 0.70 eV, against a bar of 0.35 and 1.42 for predicting no change", "least_change_taken_as_resolved": "0.95 eV"}}}, "known_limit": "Our DFT code often warns that a k-mesh, which is shifted off Γ, lacks the crystal's symmetry. For 107 bulk crystals with that warning, the HSE06 gaps were within 0.1 eV of VASP's. Its effect on the slabs is untested.", "warnings": ["Nothing tests how far the two crystals would react in time, or whether this interface could be grown. Other faces, endings or oxygen contents can give very different values."], "substrate": {"formula": "BaGeF6", "space_group": "R-3m", "lattice_lengths_A": [7.271, 7.271, 7.058], "face": "(11-20)", "cells_in_the_ending": 1, "outer_planes_before_relaxing": "F₂, BaGeF₂ at 1.3 Å, F₂ at 2.5 Å", "on_the_relaxed_bare_face": "each element's outermost atom lies at a depth of 0.0 Å for F, 1.2 Å for Ge and 1.4 Å for Ba", "hse06_gap_eV": 8.56, "r2scan_rvv10_gap_without_spin_orbit_coupling_eV": 7.0, "spin_orbit_coupling_included": true, "bare_ionisation_energy_eV": 10.7, "bare_electron_affinity_eV": 2.14}, "film": {"formula": "Cs2PtCl6", "space_group": "Fm-3m", "lattice_lengths_A": [10.153, 10.153, 10.153], "face": "(111)", "cells_in_the_ending": 1, "outer_planes_before_relaxing": "CsCl₃, Pt at 1.5 Å, CsCl₃ at 2.8 Å", "on_the_relaxed_bare_face": "each element's outermost atom lies at a depth of 0.0 Å for Cs, 0.0 Å for Cl and 1.4 Å for Pt", "note": "The lattice lengths are the unstrained crystal's, and the bare levels the strained film's.", "hse06_gap_eV": 3.15, "r2scan_rvv10_gap_without_spin_orbit_coupling_eV": 2.18, "spin_orbit_coupling_included": true, "bare_ionisation_energy_eV": 7.26, "bare_electron_affinity_eV": 4.11}, "fit": "2 cells of Cs₂PtCl₆(111) on 3 of BaGeF₆(11-20), with [10-1] along [0001], in 88.9 Å² and 192 atoms; the film is strained by +1.3% and −1.7% in the plane and +0.4% along its normal", "values": {"valence_offset_eV": 3.01, "conduction_offset_eV": -2.39, "work_of_separation_J_per_m2": 0.27, "shortest_distance_across_A": 2.86, "interface_dipole_eV": -0.43, "alignment": "straddling (type I), with the lower conduction edge in Cs₂PtCl₆ and the higher valence edge in Cs₂PtCl₆"}, "standard_errors": {}, "definitions": {"valence_offset_eV": "The film's valence edge less the substrate's.", "conduction_offset_eV": "The film's conduction edge less the substrate's.", "work_of_separation_J_per_m2": "The energy to part the interface into two relaxed slabs, with the film still strained.", "shortest_distance_across_A": "The shortest distance between an atom of the substrate and one of the film.", "interface_dipole_eV": "How far joining raises the film's levels against the substrate's, from where a common vacuum level puts them."}, "search": ["the learned potential PET-MAD, with D3's dispersion, relaxed 32 placings, and has a work of separation of 0.25 J/m² for this one", "BaGeF₆ ends, before relaxing and in one cell of its face, in F₂, BaGeF₂ at 1.3 Å, F₂ at 2.5 Å", "Cs₂PtCl₆ ends, before relaxing and in one cell of its face, in CsCl₃, Pt at 1.5 Å, CsCl₃ at 2.8 Å"], "other_endings": [], "bonding": "shortest distance across 2.86 Å (Cs–F, the film's atom first); contacts within 1.17 times their covalent radii and 0.7 Å of both atoms' shortest: Cs–F 4.5 per nm² at 2.86–3.39 Å", "structure": {"cell_A": [[3.451, 6.157, 0.0], [-10.986, 6.157, 0.0], [0.0, 0.0, 53.76]], "symbols": "F F Ba Ge F F F F F F Ba Ge F F F F F F Ba Ge F F F F F F Ba Ge F F F F F F Ba Ge F F F F F F Ba Ge F F F F F F Ba Ge F F F F F F Ba Ge F F F F F F Ba Ge F F F F F F Ba Ge F F F F F F Ba Ge F F F F F F Ba Ge F F F F F F Ba Ge F F F F F F Ba Ge F F F F F F Ba Ge F F F F Cs Cl Cl Cl Pt Cl Cl Cl Cs Cs Cl Cl Cl Pt Cl Cl Cl Cs Cs Cl Cl Cl Pt Cl Cl Cl Cs Cs Cl Cl Cl Pt Cl Cl Cl Cs Cs Cl Cl Cl Pt Cl Cl Cl Cs Cs Cl Cl Cl Pt Cl Cl Cl Cs Cs Cl Cl Cl Pt Cl Cl Cl Cs Cs Cl Cl Cl Pt Cl Cl Cl Cs", "substrate_atoms": 120, "positions_from_the_learned_potential_A": [[-3.33, 9.94, 6.74], [-5.57, 8.53, 6.74], [-1.36, 6.15, 8.09], [-4.45, 9.23, 7.93], [-3.62, 7.61, 7.95], [-5.27, 10.86, 7.96], [-5.56, 8.62, 9.24], [-3.34, 9.85, 9.23], [-2.62, 6.74, 10.44], [-9.73, 5.57, 10.44], [-2.04, 9.23, 11.63], [-3.77, 6.16, 11.7], [-7.85, 4.51, 11.69], [-4.5, 7.8, 11.69], [-9.74, 5.57, 12.94], [-2.61, 6.74, 12.94], [-3.29, 9.82, 14.07], [-5.61, 8.65, 14.07], [-1.36, 6.16, 15.32], [-4.45, 9.24, 15.32], [-3.71, 7.59, 15.32], [-5.18, 10.88, 15.32], [-5.61, 8.65, 16.58], [-3.29, 9.82, 16.58], [-2.61, 6.74, 17.71], [-9.74, 5.57, 17.71], [-2.04, 9.23, 18.96], [-3.77, 6.16, 18.95], [-7.85, 4.52, 19.0], [-4.5, 7.81, 18.93], [-9.75, 5.57, 20.21], [-2.63, 6.75, 20.22], [-3.28, 9.76, 21.42], [-5.54, 8.56, 21.33], [-6.23, 6.1, 22.53], [-4.47, 9.18, 22.65], [-3.69, 7.54, 22.74], [-5.27, 10.81, 22.58], [-5.71, 8.53, 23.79], [-3.43, 9.84, 23.92], [-8.14, 9.94, 6.74], [0.61, 2.37, 6.74], [-6.17, 6.15, 8.09], [-9.26, 9.23, 7.93], [-8.43, 7.61, 7.95], [0.9, 4.7, 7.96], [0.62, 2.46, 9.24], [-8.15, 9.85, 9.23], [-7.43, 6.74, 10.44], [-0.1, 5.57, 10.44], [-6.85, 9.23, 11.63], [-8.58, 6.16, 11.7], [1.78, 4.51, 11.69], [-9.31, 7.8, 11.69], [-0.11, 5.57, 12.94], [-7.42, 6.74, 12.94], [-8.1, 9.82, 14.07], [0.57, 2.49, 14.07], [-6.17, 6.16, 15.32], [1.73, 3.08, 15.32], [-8.52, 7.59, 15.32], [0.99, 4.73, 15.32], [0.57, 2.49, 16.58], [-8.1, 9.82, 16.58], [-7.42, 6.74, 17.71], [-0.11, 5.57, 17.71], [-6.87, 9.24, 18.97], [-8.59, 6.16, 18.94], [1.77, 4.52, 18.99], [-9.32, 7.81, 18.94], [-0.12, 5.61, 20.21], [-7.46, 6.76, 20.22], [-8.11, 9.8, 21.46], [0.62, 2.43, 21.41], [-7.53, 12.27, 22.55], [1.7, 3.06, 22.73], [-8.48, 7.58, 22.76], [0.89, 4.7, 22.67], [0.48, 2.41, 23.87], [-8.21, 9.95, 23.95], [-1.97, 3.78, 6.74], [-4.21, 2.37, 6.74], [-7.53, 12.31, 8.09], [-3.09, 3.07, 7.93], [-2.26, 1.45, 7.95], [-3.91, 4.7, 7.96], [-4.19, 2.46, 9.24], [-1.97, 3.69, 9.23], [2.2, 6.74, 10.44], [-4.92, 5.57, 10.44], [-0.68, 3.08, 11.63], [1.05, 6.16, 11.7], [-3.04, 4.51, 11.69], [0.32, 7.8, 11.69], [-4.93, 5.57, 12.94], [2.2, 6.74, 12.94], [-1.93, 3.67, 14.07], [-4.25, 2.49, 14.07], [-0.0, 0.0, 15.32], [-3.09, 3.08, 15.32], [-2.35, 1.43, 15.32], [-3.82, 4.73, 15.32], [-4.25, 2.49, 16.58], [-1.93, 3.67, 16.58], [2.2, 6.74, 17.71], [-4.93, 5.57, 17.71], [-0.68, 3.09, 18.98], [1.04, 6.17, 18.95], [-3.05, 4.52, 18.99], [0.32, 7.81, 18.93], [-4.95, 5.58, 20.19], [2.16, 6.78, 20.23], [-1.92, 3.71, 21.39], [-4.15, 2.46, 21.37], [-1.36, 6.2, 22.63], [-3.06, 3.1, 22.65], [-2.23, 1.48, 22.75], [-3.89, 4.71, 22.6], [-4.19, 2.45, 23.86], [-1.97, 3.82, 23.87], [-5.25, 4.31, 47.02], [-5.43, 10.61, 46.95], [-3.36, 7.29, 46.94], [-7.26, 7.33, 46.96], [-8.9, 6.36, 45.6], [-1.71, 8.26, 44.24], [-7.24, 5.42, 44.25], [-3.32, 5.38, 44.24], [-5.32, 8.4, 44.09], [-8.9, 6.35, 41.16], [-5.3, 6.49, 41.04], [-7.0, 9.33, 41.04], [-3.69, 9.36, 41.04], [-5.33, 8.4, 39.69], [-5.36, 10.3, 38.33], [-3.66, 7.46, 38.34], [-6.98, 7.43, 38.33], [-5.22, 4.29, 38.21], [-5.34, 8.4, 35.28], [-1.74, 8.54, 35.16], [-6.89, 5.22, 35.15], [-3.58, 5.26, 35.16], [-5.22, 4.29, 33.8], [-5.26, 6.2, 32.45], [-3.56, 3.36, 32.46], [-3.42, 9.49, 32.45], [-8.88, 6.34, 32.33], [-5.19, 4.35, 29.39], [-5.39, 10.72, 29.26], [-3.26, 7.3, 29.33], [-7.22, 7.41, 29.33], [-8.81, 6.48, 27.9], [-1.71, 8.37, 26.63], [-7.11, 5.57, 26.59], [-3.32, 5.5, 26.55], [-5.22, 8.56, 26.64], [1.96, 4.31, 47.02], [-1.66, 4.45, 46.95], [0.41, 1.13, 46.94], [-0.04, 7.33, 46.96], [-1.68, 6.36, 45.6], [-8.93, 8.26, 44.24], [-0.02, 5.42, 44.25], [-7.09, 11.54, 44.24], [-1.56, 2.24, 44.09], [-1.68, 6.35, 41.16], [1.92, 6.49, 41.04], [-3.23, 3.17, 41.04], [0.08, 3.2, 41.04], [-1.56, 2.24, 39.69], [-1.6, 4.15, 38.33], [0.1, 1.3, 38.34], [0.24, 7.43, 38.33], [2.0, 4.29, 38.21], [-1.57, 2.24, 35.28], [-8.96, 8.54, 35.16], [0.33, 5.22, 35.15], [-7.35, 11.41, 35.16], [1.99, 4.29, 33.8], [1.96, 6.2, 32.45], [-7.32, 9.51, 32.46], [0.35, 3.33, 32.45], [-1.66, 6.34, 32.33], [2.01, 4.4, 29.34], [-1.58, 4.47, 29.2], [0.46, 1.23, 29.22], [0.03, 7.35, 29.25], [-1.64, 6.42, 27.89], [-8.79, 8.4, 26.6], [-0.02, 5.55, 26.44], [-6.97, 11.7, 26.46], [-1.5, 2.35, 26.38]], "relaxed_positions_A": [[-3.33, 9.94, 6.74], [-5.57, 8.53, 6.74], [-1.36, 6.15, 8.09], [-4.45, 9.23, 7.93], [-3.62, 7.61, 7.95], [-5.27, 10.86, 7.96], [-5.56, 8.62, 9.24], [-3.34, 9.85, 9.23], [-2.62, 6.74, 10.44], [-9.73, 5.57, 10.44], [-2.04, 9.23, 11.63], [-3.77, 6.16, 11.7], [-7.85, 4.51, 11.69], [-4.5, 7.8, 11.69], [-9.74, 5.57, 12.94], [-2.61, 6.74, 12.94], [-3.29, 9.82, 14.07], [-5.61, 8.65, 14.07], [-1.36, 6.16, 15.32], [-4.45, 9.24, 15.32], [-3.71, 7.59, 15.32], [-5.18, 10.88, 15.32], [-5.61, 8.65, 16.58], [-3.29, 9.82, 16.58], [-2.61, 6.74, 17.71], [-9.74, 5.57, 17.71], [-2.04, 9.23, 18.97], [-3.78, 6.17, 18.95], [-7.85, 4.53, 18.98], [-4.5, 7.81, 18.93], [-9.76, 5.59, 20.19], [-2.64, 6.76, 20.22], [-3.28, 9.77, 21.4], [-5.54, 8.56, 21.29], [-6.23, 6.1, 22.55], [-4.48, 9.18, 22.62], [-3.7, 7.55, 22.69], [-5.27, 10.82, 22.57], [-5.71, 8.52, 23.74], [-3.43, 9.83, 23.89], [-8.14, 9.94, 6.74], [0.61, 2.37, 6.74], [-6.17, 6.15, 8.09], [-9.26, 9.23, 7.93], [-8.43, 7.61, 7.95], [0.9, 4.7, 7.96], [0.62, 2.46, 9.24], [-8.15, 9.85, 9.23], [-7.43, 6.74, 10.44], [-0.1, 5.57, 10.44], [-6.85, 9.23, 11.63], [-8.58, 6.16, 11.7], [1.78, 4.51, 11.69], [-9.31, 7.8, 11.69], [-0.11, 5.57, 12.94], [-7.42, 6.74, 12.94], [-8.1, 9.82, 14.07], [0.57, 2.49, 14.07], [-6.17, 6.16, 15.32], [1.73, 3.08, 15.32], [-8.52, 7.59, 15.32], [0.99, 4.73, 15.32], [0.57, 2.49, 16.58], [-8.1, 9.82, 16.58], [-7.42, 6.74, 17.71], [-0.11, 5.57, 17.71], [-6.87, 9.24, 18.98], [-8.59, 6.17, 18.95], [1.77, 4.53, 18.99], [-9.32, 7.81, 18.93], [-0.13, 5.62, 20.2], [-7.45, 6.75, 20.22], [-8.11, 9.81, 21.42], [0.64, 2.45, 21.36], [-7.52, 12.29, 22.56], [1.7, 3.08, 22.69], [-8.48, 7.6, 22.75], [0.89, 4.71, 22.61], [0.49, 2.43, 23.82], [-8.2, 9.96, 23.9], [-1.97, 3.78, 6.74], [-4.21, 2.37, 6.74], [-7.53, 12.31, 8.09], [-3.09, 3.07, 7.93], [-2.26, 1.45, 7.95], [-3.91, 4.7, 7.96], [-4.19, 2.46, 9.24], [-1.97, 3.69, 9.23], [2.2, 6.74, 10.44], [-4.92, 5.57, 10.44], [-0.68, 3.08, 11.63], [1.05, 6.16, 11.7], [-3.04, 4.51, 11.69], [0.32, 7.8, 11.69], [-4.93, 5.57, 12.94], [2.2, 6.74, 12.94], [-1.93, 3.67, 14.07], [-4.25, 2.49, 14.07], [0.0, 0.0, 15.32], [-3.09, 3.08, 15.32], [-2.35, 1.43, 15.32], [-3.82, 4.73, 15.32], [-4.25, 2.49, 16.58], [-1.93, 3.67, 16.58], [2.2, 6.74, 17.71], [-4.93, 5.57, 17.71], [-0.68, 3.09, 18.98], [1.04, 6.17, 18.95], [-3.04, 4.53, 18.98], [0.32, 7.82, 18.93], [-4.95, 5.59, 20.2], [2.18, 6.76, 20.22], [-1.92, 3.7, 21.35], [-4.14, 2.44, 21.3], [-1.36, 6.19, 22.62], [-3.07, 3.1, 22.6], [-2.23, 1.48, 22.69], [-3.9, 4.72, 22.56], [-4.22, 2.45, 23.78], [-1.97, 3.82, 23.82], [-5.21, 4.45, 46.84], [-5.38, 10.75, 46.77], [-3.31, 7.44, 46.76], [-7.21, 7.47, 46.78], [-8.85, 6.5, 45.42], [-1.67, 8.4, 44.06], [-7.19, 5.57, 44.07], [-3.27, 5.53, 44.06], [-5.28, 8.54, 43.91], [-8.85, 6.49, 40.98], [-5.25, 6.64, 40.86], [-6.95, 9.47, 40.86], [-3.64, 9.51, 40.86], [-5.28, 8.54, 39.51], [-5.32, 10.45, 38.15], [-3.62, 7.61, 38.16], [-6.93, 7.58, 38.15], [-5.17, 4.43, 38.03], [-5.29, 8.55, 35.1], [-1.69, 8.69, 34.98], [-6.84, 5.37, 34.97], [-3.53, 5.4, 34.98], [-5.18, 4.44, 33.62], [-5.21, 6.34, 32.27], [-3.51, 3.5, 32.28], [-3.37, 9.63, 32.27], [-8.83, 6.48, 32.15], [-5.18, 4.45, 29.25], [-5.35, 10.81, 29.12], [-3.24, 7.38, 29.18], [-7.19, 7.49, 29.17], [-8.79, 6.56, 27.74], [-1.69, 8.47, 26.51], [-7.08, 5.66, 26.41], [-3.29, 5.6, 26.36], [-5.18, 8.65, 26.55], [2.01, 4.45, 46.84], [-1.61, 4.59, 46.77], [0.46, 1.28, 46.76], [0.01, 7.47, 46.78], [-1.64, 6.5, 45.42], [-8.88, 8.4, 44.06], [0.03, 5.57, 44.07], [-7.04, 11.69, 44.06], [-1.51, 2.39, 43.91], [-1.63, 6.49, 40.98], [1.97, 6.64, 40.86], [-3.18, 3.32, 40.86], [0.13, 3.35, 40.86], [-1.52, 2.38, 39.51], [-1.55, 4.29, 38.15], [0.15, 1.45, 38.16], [0.29, 7.58, 38.15], [2.05, 4.43, 38.03], [-1.53, 2.39, 35.1], [-8.91, 8.69, 34.98], [0.37, 5.37, 34.97], [-7.3, 11.56, 34.98], [2.04, 4.44, 33.62], [2.01, 6.34, 32.27], [-7.28, 9.66, 32.28], [0.4, 3.47, 32.27], [-1.61, 6.48, 32.15], [2.04, 4.49, 29.2], [-1.56, 4.55, 29.03], [0.5, 1.31, 29.07], [0.05, 7.42, 29.09], [-1.63, 6.51, 27.73], [-8.76, 8.47, 26.44], [-0.01, 5.65, 26.25], [-6.94, 11.77, 26.3], [-1.47, 2.41, 26.33]], "largest_force_eV_per_A": 0.086}, "run_times": ["structure search with the learned potential PET-MAD and D3 (192 atoms): 754 s on 16 vCPUs (AMD EPYC).", "r²SCAN+rVV10 potentials and edges of a bulk crystal in our DFT code, 2 runs (8 to 9 atoms): 5 to 8 s each on 16 vCPUs (AMD EPYC).", "HSE06 band edges of a bulk crystal in our DFT code, 2 runs (8 to 9 atoms): 10 s each on 16 vCPUs (AMD EPYC, Intel Xeon).", "r²SCAN+rVV10 relaxation of a slab in our DFT code, 3 runs (72 to 192 atoms): 46 to 851 s each on 16 vCPUs (AMD EPYC).", "r²SCAN+rVV10 single point of a slab in our DFT code, 3 runs (72 to 192 atoms): 37 to 320 s each on 16 vCPUs (AMD EPYC, Intel Xeon)."]}